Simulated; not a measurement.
{"material": "P2₁ Te₂O₅(10-1) on P-42₁m BaSe₃(101)", "family": "junctions of semiconductors and insulators", "design": {"substrate": "BaSe3", "film": "Te2O5", "fit": 1}, "method": "One abrupt interface between two stoichiometric slabs in vacuum, at 0 K, with the film strained to the substrate. Indices are on the axes of each space group's standard setting. Each crystal was relaxed beforehand in r²SCAN+rVV10 in VASP. The learned potential PET-MAD ranked its faces and endings, and with D3 chose the arrangement, and but for magnetic metals and some other magnets set the film's thinning and inner displacements and each slab's far face, which DFT holds as they are. r²SCAN+rVV10 in our DFT code (PAW, 480 eV, dipole correction) relaxed up to 6 Å on each side of the interface, and the same atoms of each slab alone, for up to three pairs of endings. The values are those of the pair with the highest work of separation less the cost of its two cuts, which is the potential's less what the bare slabs gain in DFT. Band edges are those of the unstrained bulk crystals in HSE06, plus any spin–orbit shift from r²SCAN in VASP, lined up by the atoms' potentials in each slab's middle, and followed to the interface along any field there.", "check_against_measurements": {"summary": "The valence offsets were compared with published measurements on 103 pairs, whatever face was measured, and the conduction offsets on 40, many of them derived from measured gaps. They were 0.91 and 0.93 eV off (root mean square). Half of the valence offsets were within 0.38 eV, but 19 missed by over 1 eV, and the worst by 3.9 eV. Sorted afterwards, those with a face that is said to be made neutral by a partly filled plane, or with a warning of a field, did no better than predicting no change, and those with a gap of over 6 eV were about 1.2 eV off. The work and the dipole are unchecked. About a fifth of the library was added after this comparison: most of its magnets, ordered alloys and semimetals, every crystal of over 24 atoms, and those with Pr, Nd or a noble gas.", "properties": {"valence offset": {"bar": "missed, with a mean error in a change of 0.92 eV, against a bar of 0.35 and 1.76 for predicting no change", "least_change_taken_as_resolved": "0.95 eV"}, "conduction offset": {"bar": "missed, with a mean error in a change of 0.70 eV, against a bar of 0.35 and 1.42 for predicting no change", "least_change_taken_as_resolved": "0.95 eV"}}}, "warnings": ["Nothing tests how far the two crystals would react in time, or whether this interface could be grown. Other faces, endings or oxygen contents can give very different values."], "caution": "Some of these results are doubtful; see the notes after them.", "substrate": {"formula": "BaSe3", "space_group": "P-42_1m", "lattice_lengths_A": [7.308, 7.308, 4.229], "face": "(101)", "cells_in_the_ending": 1, "outer_planes_before_relaxing": "Se, Ba at 0.6 Å, Se₂ at 1.3 Å, Se₂ at 1.8 Å", "on_the_relaxed_bare_face": "each element's outermost atom lies at a depth of 0.0 Å for Se and 0.9 Å for Ba", "hse06_gap_eV": 1.86, "r2scan_rvv10_gap_without_spin_orbit_coupling_eV": 1.33, "spin_orbit_coupling_included": true, "bare_ionisation_energy_eV": 5.15, "bare_electron_affinity_eV": 3.29}, "film": {"formula": "Te2O5", "space_group": "P2_1", "lattice_lengths_A": [5.371, 4.681, 7.903], "face": "(10-1)", "cells_in_the_ending": 1, "outer_planes_before_relaxing": "O₂, Te₂ at 0.9 Å, O₂ at 1.5 Å, O at 1.9 Å", "on_the_relaxed_bare_face": "each element's outermost atom lies at a depth of 0.0 Å for O and 1.1 Å for Te", "note": "The lattice lengths are the unstrained crystal's, and the bare levels the strained film's.", "hse06_gap_eV": 3.33, "r2scan_rvv10_gap_without_spin_orbit_coupling_eV": 2.56, "spin_orbit_coupling_included": true, "bare_ionisation_energy_eV": 8.6, "bare_electron_affinity_eV": 5.26}, "fit": "3 cells of Te₂O₅(10-1) on 2 of BaSe₃(101), with [101] along [10-1], in 123.4 Å² and 280 atoms; the film is strained by +4.1% and +1.6% in the plane and −2.6% along its normal", "values": {"valence_offset_eV": -2.42, "conduction_offset_eV": -0.94, "work_of_separation_J_per_m2": 0.78, "shortest_distance_across_A": 1.8, "interface_dipole_eV": 1.04, "alignment": "staggered (type II), with the lower conduction edge in Te₂O₅ and the higher valence edge in BaSe₃"}, "standard_errors": {}, "definitions": {"valence_offset_eV": "The film's valence edge less the substrate's.", "conduction_offset_eV": "The film's conduction edge less the substrate's.", "work_of_separation_J_per_m2": "The energy to part the interface into two relaxed slabs, with the film still strained.", "shortest_distance_across_A": "The shortest distance between an atom of the substrate and one of the film.", "interface_dipole_eV": "How far joining raises the film's levels against the substrate's, from where a common vacuum level puts them."}, "search": ["the learned potential PET-MAD, with D3's dispersion, relaxed 32 placings, and has a work of separation of 0.87 J/m² for this one", "BaSe₃ ends, before relaxing and in one cell of its face, in Se, Ba at 0.6 Å, Se₂ at 1.3 Å, Se₂ at 1.8 Å", "Te₂O₅ ends, before relaxing and in one cell of its face, in O₂, Te₂ at 0.9 Å, O₂ at 1.5 Å, O at 1.9 Å", "Te₂O₅ is chiral, and the search may have laid it in either hand"], "other_endings": [], "bonding": "shortest distance across 1.80 Å (O–Se, the film's atom first); contacts within 1.17 times their covalent radii and 0.7 Å of both atoms' shortest: O–Se 0.8 per nm² at 1.80 Å, O–Ba 3.2 per nm² at 2.47–3.17 Å, Te–Se 0.8 per nm² at 2.68 Å", "structure": {"cell_A": [[0.0, 8.443, 0.0], [-14.615, 0.0, 0.0], [0.0, 0.0, 60.48]], "symbols": "Se Ba Se Se Se Se Ba Se Se Ba Se Se Se Se Ba Se Se Ba Se Se Se Se Ba Se Se Ba Se Se Se Se Ba Se Se Ba Se Se Se Se Ba Se Se Ba Se Se Se Se Ba Se Se Ba Se Se Se Se Ba Se Se Ba Se Se Se Se Ba Se Se Ba Se Se Se Se Ba Se Se Ba Se Se Se Se Ba Se Se Ba Se Se Se Se Ba Se Se Ba Se Se Se Se Ba Se Se Ba Se Se Se Se Ba Se Se Ba Se Se Se Se Ba Se O O Te Te O O O O O O Te Te O O O O Te Te O O O O O O Te Te O O O O Te Te O O O O O O Te Te O O O O Te Te O O O O O O Te Te O O O O Te Te O O O O O O Te Te O O O O Te Te O O O O O O Te Te O O O O Te Te O O O O O O Te Te O O O O Te Te O O O O O O Te Te O O O O Te Te O O O O O O Te Te O O O O Te Te O O O O O O Te Te O O O O Te Te O O O O O O Te Te O O O O Te Te O O O O O O Te Te O O", "substrate_atoms": 112, "positions_from_the_learned_potential_A": [[-2.28, 3.91, 7.65], [-3.61, 1.1, 8.6], [-7.23, 0.68, 9.01], [-4.97, 6.42, 9.04], [-1.42, 7.32, 9.38], [-3.56, 4.55, 9.54], [-7.36, 4.4, 10.12], [-5.91, 1.34, 10.88], [-2.21, 1.93, 11.43], [-3.67, 7.37, 12.03], [-7.32, 7.07, 12.67], [-5.06, 4.38, 12.78], [-1.4, 5.19, 13.11], [-3.65, 2.51, 13.23], [-7.31, 2.15, 13.86], [-5.91, 7.61, 14.51], [-2.26, 8.29, 15.04], [-3.65, 5.31, 15.69], [-7.31, 4.95, 16.32], [-5.05, 2.27, 16.44], [-1.4, 3.07, 16.77], [-3.65, 0.39, 16.89], [-7.31, 0.03, 17.52], [-5.91, 5.49, 18.17], [-2.26, 6.17, 18.7], [-3.65, 3.19, 19.35], [-7.31, 2.83, 19.98], [-5.05, 0.15, 20.1], [-1.4, 0.95, 20.43], [-3.65, 6.72, 20.55], [-7.31, 6.35, 21.18], [-5.91, 3.37, 21.83], [-2.26, 4.06, 22.36], [-3.65, 1.07, 23.01], [-7.31, 0.71, 23.64], [-5.05, 6.48, 23.76], [-1.4, 7.28, 24.09], [-3.65, 4.6, 24.21], [-7.31, 4.24, 24.84], [-5.91, 1.25, 25.49], [-2.26, 1.94, 26.02], [-3.65, 7.4, 26.67], [-7.31, 7.04, 27.3], [-5.07, 4.36, 27.4], [-1.43, 5.16, 27.69], [-3.69, 2.48, 27.84], [-7.35, 2.02, 28.52], [-5.93, 7.54, 29.16], [-2.24, 8.3, 29.62], [-3.62, 5.25, 30.29], [-7.29, 4.73, 30.67], [-5.11, 2.14, 31.0], [-1.41, 3.21, 31.34], [-3.6, 0.39, 31.48], [-7.47, 0.24, 32.89], [-5.92, 4.72, 32.58], [-9.59, 3.91, 7.65], [-10.91, 1.1, 8.6], [-14.54, 0.68, 9.01], [-12.28, 6.42, 9.04], [-8.72, 7.32, 9.38], [-10.87, 4.55, 9.54], [-0.06, 4.4, 10.12], [-13.22, 1.34, 10.88], [-9.52, 1.93, 11.43], [-10.98, 7.37, 12.03], [-0.01, 7.07, 12.67], [-12.37, 4.38, 12.78], [-8.7, 5.19, 13.11], [-10.96, 2.51, 13.23], [0.0, 2.15, 13.86], [-13.22, 7.61, 14.51], [-9.56, 8.29, 15.04], [-10.96, 5.31, 15.69], [0.0, 4.95, 16.32], [-12.36, 2.27, 16.44], [-8.7, 3.07, 16.77], [-10.96, 0.39, 16.89], [0.0, 0.03, 17.52], [-13.22, 5.49, 18.17], [-9.56, 6.17, 18.7], [-10.96, 3.19, 19.35], [0.0, 2.83, 19.98], [-12.36, 0.15, 20.1], [-8.7, 0.95, 20.43], [-10.96, 6.72, 20.55], [0.0, 6.35, 21.18], [-13.22, 3.37, 21.83], [-9.56, 4.06, 22.36], [-10.96, 1.07, 23.01], [0.0, 0.71, 23.64], [-12.36, 6.48, 23.76], [-8.7, 7.28, 24.09], [-10.96, 4.6, 24.21], [0.0, 4.24, 24.84], [-13.22, 1.25, 25.49], [-9.56, 1.94, 26.02], [-10.96, 7.4, 26.67], [0.0, 7.04, 27.3], [-12.35, 4.43, 27.38], [-8.77, 5.19, 27.73], [-10.98, 2.55, 27.84], [-14.59, 2.2, 28.47], [-13.19, 7.62, 29.1], [-9.63, 8.32, 29.74], [-10.56, 5.47, 30.98], [-0.14, 5.13, 30.77], [-12.37, 2.54, 30.96], [-8.75, 2.94, 31.31], [-11.0, 0.72, 31.5], [-14.58, 0.3, 32.01], [-13.27, 5.66, 32.52], [-3.21, 7.33, 52.26], [-2.71, 4.56, 52.83], [-6.81, 0.38, 51.71], [-2.31, 5.74, 51.55], [-5.12, 1.2, 51.04], [-5.85, 7.16, 51.25], [-5.78, 4.56, 50.79], [-3.38, 5.78, 49.98], [-3.77, 3.09, 49.84], [-2.67, 0.54, 49.91], [-4.74, 4.64, 49.18], [-4.33, 1.33, 49.24], [-5.63, 6.16, 48.55], [-5.92, 3.28, 48.37], [-3.5, 4.65, 47.63], [-3.12, 1.79, 47.52], [-6.67, 6.63, 46.81], [-2.31, 3.3, 46.8], [-4.95, 7.26, 46.26], [-6.2, 4.87, 46.21], [-5.86, 2.22, 45.92], [-3.43, 3.48, 45.24], [-3.76, 0.84, 44.95], [-2.51, 6.9, 44.9], [-4.75, 2.4, 44.35], [-4.23, 7.52, 44.35], [-5.67, 3.89, 43.74], [-5.95, 1.07, 43.54], [-3.52, 2.46, 42.81], [-3.23, 8.09, 42.62], [-6.67, 4.46, 42.01], [-2.31, 1.14, 42.0], [-4.95, 5.09, 41.46], [-6.2, 2.7, 41.41], [-5.86, 0.05, 41.12], [-3.43, 1.31, 40.43], [-3.76, 7.11, 40.15], [-2.51, 4.73, 40.1], [-4.75, 0.23, 39.55], [-4.23, 5.36, 39.55], [-5.66, 1.73, 38.87], [-5.89, 7.3, 38.67], [-3.5, 0.3, 38.01], [-3.22, 5.87, 37.77], [-7.0, 2.13, 37.3], [-2.26, 7.38, 37.21], [-5.5, 3.13, 36.56], [-6.26, 0.53, 36.54], [-5.74, 6.41, 36.09], [-3.19, 7.62, 35.6], [-4.18, 4.5, 34.51], [-2.89, 2.3, 35.6], [-4.66, 6.89, 34.5], [-4.58, 2.75, 34.87], [-5.26, 0.16, 34.06], [-6.51, 6.22, 33.35], [-12.95, 7.33, 52.26], [-12.45, 4.56, 52.83], [-1.93, 0.38, 51.71], [-12.05, 5.74, 51.55], [-0.25, 1.2, 51.04], [-0.98, 7.16, 51.25], [-0.91, 4.56, 50.79], [-13.12, 5.78, 49.98], [-13.51, 3.09, 49.84], [-12.41, 0.54, 49.91], [-14.48, 4.64, 49.18], [-14.07, 1.33, 49.24], [-0.76, 6.16, 48.55], [-1.05, 3.28, 48.37], [-13.25, 4.65, 47.63], [-12.86, 1.79, 47.52], [-1.8, 6.63, 46.81], [-12.05, 3.3, 46.8], [-0.08, 7.26, 46.26], [-1.33, 4.87, 46.21], [-0.99, 2.22, 45.92], [-13.17, 3.48, 45.24], [-13.51, 0.84, 44.95], [-12.26, 6.9, 44.9], [-14.49, 2.4, 44.35], [-13.98, 7.52, 44.35], [-0.8, 3.89, 43.74], [-1.08, 1.07, 43.54], [-13.26, 2.46, 42.81], [-12.98, 8.09, 42.62], [-1.8, 4.46, 42.01], [-12.05, 1.14, 42.0], [-0.08, 5.09, 41.46], [-1.33, 2.7, 41.41], [-0.99, 0.05, 41.12], [-13.17, 1.31, 40.43], [-13.51, 7.11, 40.15], [-12.26, 4.73, 40.1], [-14.49, 0.23, 39.55], [-13.98, 5.36, 39.55], [-0.67, 1.82, 38.95], [-1.12, 7.35, 38.82], [-13.25, 0.25, 37.95], [-12.89, 5.84, 37.79], [-2.06, 2.2, 37.46], [-12.04, 7.35, 37.11], [-0.56, 3.2, 36.72], [-1.3, 0.58, 36.73], [-0.82, 6.31, 36.53], [-13.07, 7.38, 35.44], [-13.42, 4.69, 35.38], [-12.83, 2.18, 35.5], [-14.57, 6.22, 34.82], [-14.49, 3.16, 34.92], [-0.83, 7.61, 33.99], [-1.08, 4.74, 34.32], [-8.08, 7.33, 52.26], [-7.58, 4.56, 52.83], [-11.68, 0.38, 51.71], [-7.18, 5.74, 51.55], [-9.99, 1.2, 51.04], [-10.73, 7.16, 51.25], [-10.66, 4.56, 50.79], [-8.25, 5.78, 49.98], [-8.64, 3.09, 49.84], [-7.54, 0.54, 49.91], [-9.61, 4.64, 49.18], [-9.2, 1.33, 49.24], [-10.5, 6.16, 48.55], [-10.79, 3.28, 48.37], [-8.38, 4.65, 47.63], [-7.99, 1.79, 47.52], [-11.54, 6.63, 46.81], [-7.18, 3.3, 46.8], [-9.82, 7.26, 46.26], [-11.08, 4.87, 46.21], [-10.73, 2.22, 45.92], [-8.3, 3.48, 45.24], [-8.64, 0.84, 44.95], [-7.38, 6.9, 44.9], [-9.62, 2.4, 44.35], [-9.11, 7.52, 44.35], [-10.54, 3.89, 43.74], [-10.82, 1.07, 43.54], [-8.39, 2.46, 42.81], [-8.1, 8.09, 42.62], [-11.54, 4.46, 42.01], [-7.18, 1.14, 42.0], [-9.82, 5.09, 41.46], [-11.08, 2.7, 41.41], [-10.73, 0.05, 41.12], [-8.3, 1.31, 40.43], [-8.64, 7.11, 40.15], [-7.38, 4.73, 40.1], [-9.62, 0.23, 39.55], [-9.11, 5.36, 39.55], [-10.43, 1.74, 38.8], [-10.79, 7.33, 38.65], [-8.33, 0.21, 37.95], [-8.02, 5.81, 37.71], [-11.85, 2.17, 37.21], [-7.09, 7.31, 37.11], [-10.33, 3.17, 36.45], [-11.13, 0.51, 36.48], [-10.65, 6.27, 36.22], [-8.23, 7.39, 35.44], [-8.37, 4.59, 35.11], [-7.92, 2.08, 35.39], [-9.51, 6.1, 34.74], [-9.5, 3.0, 34.7], [-9.62, 7.08, 33.18], [-10.57, 4.7, 33.94]], "relaxed_positions_A": [[-2.28, 3.91, 7.65], [-3.61, 1.1, 8.6], [-7.23, 0.68, 9.01], [-4.97, 6.42, 9.04], [-1.42, 7.32, 9.38], [-3.56, 4.55, 9.54], [-7.36, 4.4, 10.12], [-5.91, 1.34, 10.88], [-2.21, 1.93, 11.43], [-3.67, 7.37, 12.03], [-7.32, 7.07, 12.67], [-5.06, 4.38, 12.78], [-1.4, 5.19, 13.11], [-3.65, 2.51, 13.23], [-7.31, 2.15, 13.86], [-5.91, 7.61, 14.51], [-2.26, 8.29, 15.04], [-3.65, 5.31, 15.69], [-7.31, 4.95, 16.32], [-5.05, 2.27, 16.44], [-1.4, 3.07, 16.77], [-3.65, 0.39, 16.89], [-7.31, 0.03, 17.52], [-5.91, 5.49, 18.17], [-2.26, 6.17, 18.7], [-3.65, 3.19, 19.35], [-7.31, 2.83, 19.98], [-5.05, 0.15, 20.1], [-1.4, 0.95, 20.43], [-3.65, 6.72, 20.55], [-7.31, 6.35, 21.18], [-5.91, 3.37, 21.83], [-2.26, 4.06, 22.36], [-3.65, 1.07, 23.01], [-7.31, 0.71, 23.64], [-5.05, 6.48, 23.76], [-1.4, 7.28, 24.09], [-3.65, 4.6, 24.21], [-7.31, 4.24, 24.84], [-5.91, 1.25, 25.49], [-2.26, 1.94, 26.02], [-3.65, 7.4, 26.67], [-7.31, 7.04, 27.3], [-5.06, 4.35, 27.42], [-1.4, 5.16, 27.74], [-3.66, 2.47, 27.87], [-7.33, 2.03, 28.51], [-5.94, 7.53, 29.2], [-2.25, 8.29, 29.64], [-3.63, 5.24, 30.26], [-7.36, 4.79, 30.67], [-5.08, 2.18, 31.03], [-1.39, 3.2, 31.37], [-3.59, 0.39, 31.51], [-7.48, 0.2, 32.68], [-5.98, 4.75, 32.58], [-9.59, 3.91, 7.65], [-10.91, 1.1, 8.6], [-14.54, 0.68, 9.01], [-12.28, 6.42, 9.04], [-8.72, 7.32, 9.38], [-10.87, 4.55, 9.54], [-0.06, 4.4, 10.12], [-13.22, 1.34, 10.88], [-9.52, 1.93, 11.43], [-10.98, 7.37, 12.03], [-0.01, 7.07, 12.67], [-12.37, 4.38, 12.78], [-8.7, 5.19, 13.11], [-10.96, 2.51, 13.23], [0.0, 2.15, 13.86], [-13.22, 7.61, 14.51], [-9.56, 8.29, 15.04], [-10.96, 5.31, 15.69], [0.0, 4.95, 16.32], [-12.36, 2.27, 16.44], [-8.7, 3.07, 16.77], [-10.96, 0.39, 16.89], [0.0, 0.03, 17.52], [-13.22, 5.49, 18.17], [-9.56, 6.17, 18.7], [-10.96, 3.19, 19.35], [0.0, 2.83, 19.98], [-12.36, 0.15, 20.1], [-8.7, 0.95, 20.43], [-10.96, 6.72, 20.55], [0.0, 6.35, 21.18], [-13.22, 3.37, 21.83], [-9.56, 4.06, 22.36], [-10.96, 1.07, 23.01], [0.0, 0.71, 23.64], [-12.36, 6.48, 23.76], [-8.7, 7.28, 24.09], [-10.96, 4.6, 24.21], [0.0, 4.24, 24.84], [-13.22, 1.25, 25.49], [-9.56, 1.94, 26.02], [-10.96, 7.4, 26.67], [0.0, 7.04, 27.3], [-12.33, 4.4, 27.46], [-8.75, 5.17, 27.73], [-10.95, 2.5, 27.88], [-14.59, 2.16, 28.44], [-13.19, 7.61, 29.12], [-9.6, 8.32, 29.78], [-10.77, 5.39, 30.53], [-0.1, 5.11, 30.81], [-12.37, 2.46, 31.01], [-8.81, 3.03, 31.35], [-10.98, 0.65, 31.56], [-14.57, 0.25, 31.95], [-13.2, 5.55, 32.59], [-3.21, 7.32, 52.22], [-2.71, 4.56, 52.79], [-6.81, 0.37, 51.67], [-2.32, 5.74, 51.52], [-5.13, 1.2, 51.0], [-5.86, 7.16, 51.22], [-5.79, 4.56, 50.76], [-3.38, 5.77, 49.94], [-3.77, 3.08, 49.8], [-2.68, 0.54, 49.87], [-4.75, 4.63, 49.14], [-4.33, 1.33, 49.2], [-5.64, 6.15, 48.51], [-5.93, 3.28, 48.33], [-3.51, 4.65, 47.59], [-3.13, 1.78, 47.48], [-6.68, 6.63, 46.78], [-2.32, 3.3, 46.76], [-4.96, 7.26, 46.23], [-6.21, 4.86, 46.18], [-5.87, 2.21, 45.89], [-3.43, 3.47, 45.2], [-3.77, 0.83, 44.91], [-2.52, 6.89, 44.87], [-4.76, 2.39, 44.32], [-4.24, 7.52, 44.31], [-5.68, 3.89, 43.7], [-5.96, 1.06, 43.5], [-3.53, 2.45, 42.78], [-3.24, 8.08, 42.59], [-6.68, 4.46, 41.98], [-2.32, 1.13, 41.96], [-4.96, 5.09, 41.42], [-6.21, 2.7, 41.38], [-5.87, 0.05, 41.09], [-3.43, 1.31, 40.4], [-3.77, 7.11, 40.11], [-2.52, 4.73, 40.07], [-4.76, 0.22, 39.52], [-4.24, 5.35, 39.51], [-5.64, 1.71, 38.84], [-5.91, 7.3, 38.66], [-3.5, 0.25, 37.99], [-3.2, 5.85, 37.78], [-6.99, 2.15, 37.2], [-2.26, 7.35, 37.18], [-5.46, 3.07, 36.5], [-6.29, 0.5, 36.55], [-5.77, 6.42, 36.1], [-3.22, 7.54, 35.6], [-4.12, 4.56, 34.6], [-2.88, 2.26, 35.54], [-4.74, 6.93, 34.47], [-4.54, 2.8, 34.79], [-5.35, 0.2, 34.12], [-6.55, 6.24, 33.42], [-12.96, 7.32, 52.22], [-12.46, 4.56, 52.79], [-1.94, 0.37, 51.67], [-12.06, 5.74, 51.52], [-0.26, 1.2, 51.0], [-0.99, 7.16, 51.22], [-0.92, 4.56, 50.76], [-13.13, 5.77, 49.94], [-13.52, 3.08, 49.8], [-12.42, 0.54, 49.87], [-14.49, 4.63, 49.14], [-14.08, 1.33, 49.2], [-0.77, 6.15, 48.51], [-1.05, 3.28, 48.33], [-13.25, 4.65, 47.59], [-12.87, 1.78, 47.48], [-1.8, 6.63, 46.78], [-12.06, 3.3, 46.76], [-0.09, 7.26, 46.23], [-1.34, 4.86, 46.18], [-1.0, 2.21, 45.89], [-13.18, 3.47, 45.2], [-13.52, 0.83, 44.91], [-12.26, 6.89, 44.87], [-14.5, 2.39, 44.32], [-13.98, 7.52, 44.31], [-0.8, 3.89, 43.7], [-1.09, 1.06, 43.5], [-13.27, 2.45, 42.78], [-12.98, 8.08, 42.59], [-1.8, 4.46, 41.98], [-12.06, 1.13, 41.96], [-0.09, 5.09, 41.42], [-1.34, 2.7, 41.38], [-1.0, 0.05, 41.09], [-13.18, 1.31, 40.4], [-13.52, 7.11, 40.11], [-12.26, 4.73, 40.07], [-14.5, 0.22, 39.52], [-13.98, 5.35, 39.51], [-0.69, 1.78, 38.92], [-1.11, 7.35, 38.78], [-13.26, 0.23, 37.94], [-12.88, 5.84, 37.8], [-2.06, 2.17, 37.38], [-12.05, 7.35, 37.11], [-0.55, 3.13, 36.67], [-1.32, 0.54, 36.69], [-0.82, 6.3, 36.51], [-13.05, 7.36, 35.47], [-13.43, 4.69, 35.44], [-12.79, 2.2, 35.47], [-14.56, 6.22, 34.81], [-14.46, 3.18, 34.88], [-0.81, 7.61, 34.0], [-1.07, 4.73, 34.34], [-8.08, 7.32, 52.22], [-7.59, 4.56, 52.79], [-11.68, 0.37, 51.67], [-7.19, 5.74, 51.52], [-10.0, 1.2, 51.0], [-10.73, 7.16, 51.22], [-10.66, 4.56, 50.76], [-8.25, 5.77, 49.94], [-8.64, 3.08, 49.8], [-7.55, 0.54, 49.87], [-9.62, 4.63, 49.14], [-9.2, 1.33, 49.2], [-10.51, 6.15, 48.51], [-10.8, 3.28, 48.33], [-8.38, 4.65, 47.59], [-8.0, 1.78, 47.48], [-11.55, 6.63, 46.78], [-7.19, 3.3, 46.76], [-9.83, 7.26, 46.23], [-11.08, 4.86, 46.18], [-10.74, 2.21, 45.89], [-8.3, 3.47, 45.2], [-8.64, 0.83, 44.91], [-7.39, 6.89, 44.87], [-9.63, 2.39, 44.32], [-9.11, 7.52, 44.31], [-10.55, 3.89, 43.7], [-10.83, 1.06, 43.5], [-8.4, 2.45, 42.78], [-8.11, 8.08, 42.59], [-11.55, 4.46, 41.98], [-7.19, 1.13, 41.96], [-9.83, 5.09, 41.42], [-11.08, 2.7, 41.38], [-10.74, 0.05, 41.09], [-8.3, 1.31, 40.4], [-8.64, 7.11, 40.11], [-7.39, 4.73, 40.07], [-9.63, 0.22, 39.52], [-9.11, 5.35, 39.51], [-10.43, 1.72, 38.8], [-10.8, 7.33, 38.66], [-8.36, 0.18, 37.95], [-8.02, 5.8, 37.73], [-11.83, 2.19, 37.15], [-7.12, 7.31, 37.11], [-10.29, 3.12, 36.44], [-11.14, 0.49, 36.49], [-10.66, 6.27, 36.26], [-8.26, 7.38, 35.48], [-8.37, 4.61, 35.1], [-7.9, 2.11, 35.38], [-9.53, 6.11, 34.76], [-9.5, 3.04, 34.66], [-9.63, 7.08, 33.23], [-10.61, 4.69, 34.06]], "largest_force_eV_per_A": 0.058}, "notes_on_the_results": {"warnings": ["The joined cell has rearranged, moving an atom of O in Te₂O₅ by 1.6 Å, and another search could end elsewhere."]}, "run_times": ["structure search with the learned potential PET-MAD and D3 (280 atoms): 1,265 s on 16 vCPUs (Intel Xeon).", "r²SCAN+rVV10 potentials and edges of a bulk crystal in our DFT code, 2 runs (8 to 14 atoms): 6 to 13 s each on 16 vCPUs (AMD EPYC).", "HSE06 band edges of a bulk crystal in our DFT code, 2 runs (8 to 14 atoms): 17 to 23 s each on 16 vCPUs (AMD EPYC).", "r²SCAN+rVV10 relaxation of a slab in our DFT code, 3 runs (112 to 280 atoms): 181 to 1,928 s each on 16 vCPUs (AMD EPYC, Intel Xeon).", "r²SCAN+rVV10 single point of a slab in our DFT code (280 atoms): 604 s on 60 vCPUs (Intel Xeon).", "r²SCAN+rVV10 single point of a slab in our DFT code, 2 runs (112 to 168 atoms): 150 to 202 s each on 16 vCPUs (AMD EPYC, Intel Xeon)."]}